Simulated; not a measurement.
{"property": "segregation of a dopant, solute or vacancy to a planar fault", "host": "Si", "host_structure": "diamond-cubic", "fault": "coherent twin boundary on (1 1 1)", "guest": "N on a site of Si, neutral, with its carrier, as in a heavily doped crystal", "series": ["Guests on sites of Si at the coherent twin boundary on (1 1 1) in diamond-cubic Si"], "definition": "A segregation energy is that of the cell with the guest at a site, less that with it at the reference, 8.3 Å from the fault's middle. A negative one means that the fault binds the guest. The record is for this charge alone, which needn't be the stable one. The dopant's carrier stays in the cell, at 1.7×10²⁰ per cm³, so a shallow one stands for a heavily doped crystal, and not for a lone neutral dopant.", "method": "r²SCAN, with plane waves and PAW, in a fixed periodic cell of 288 sites, in which the faults lie 19 Å apart and the guest 13.3 Å from its images. The learned potential PET-MAD, which knows no charge, relaxed 24 starts, with the guest or its neighbours pushed off each site. r²SCAN relaxed every atom, from each ideal site, and from six pushes of the guest or a neighbour, shaken and without symmetry. The plane waves faded out smoothly about a cutoff of 510 eV, with Gaussian smearing of 0.05 eV, and energies are taken to zero width. It was relaxed on 3×3×1 k-points, and its energy is on 5×5×1. The DFT code's search for lower electronic states ran on each final structure, on the coarser mesh, and included magnetic ones. HSE06 and PBEsol repeated the main sites as single points on r²SCAN's structures, at 480 and 480 eV. The structures were scaled by 0.998 for PBEsol, which brings the pure host to that functional's own volume. HSE06 took the coarser mesh, and its energies add r²SCAN's change from that to the finer one. There is no spin–orbit coupling, and no vibration or temperature. Neighbours are listed out to 2.88 Å, or to 1.22 times the nearest one's distance if that is more.", "known_errors": "No segregation energy has been checked against a measurement. Wider or longer cells moved ten guests' energies by 0.003 eV (3%) on average, and at most by 0.019. A search with about three times the starts, and harder shakes, changed one of 32 cases drawn at random by over 0.01 eV: an interstitial H, by 0.08. None of those guests had a lone pair.", "doubts": ["Some of these results are doubtful; see the notes after them."], "segregation_energy_on_the_site_nearest_the_fault's_middle_eV": {"r2SCAN": -0.04, "HSE06": -0.051}, "sites": [{"height_ang": -1.19, "segregation_energy_eV": {"r2SCAN": -0.04, "HSE06": -0.051}, "r2SCAN": {"without_the_guest": {"stacking": "hexagonal", "neighbours_ang": "3 Si at 2.358, 1 Si at 2.376", "bader_charge_e": -0.01}, "neighbours_ang": "1 Si at 1.837, 2 Si at 1.842", "move_off_the_site_ang": 0.63, "bader_charge_e": -2.27, "moment_muB": 0.05, "segregation_on_the_coarser_mesh_eV": -0.04}}, {"height_ang": -1.98, "segregation_energy_eV": {"r2SCAN": -0.021, "HSE06": -0.021}, "r2SCAN": {"without_the_guest": {"stacking": "cubic", "neighbours_ang": "4 Si at 2.358", "bader_charge_e": 0.01}, "neighbours_ang": "3 Si at 1.844", "move_off_the_site_ang": 0.56, "bader_charge_e": -2.26, "moment_muB": 0.06, "segregation_on_the_coarser_mesh_eV": -0.021}}, {"height_ang": -4.33, "segregation_energy_eV": {"r2SCAN": 0.027}, "r2SCAN": {"without_the_guest": {"stacking": "cubic", "neighbours_ang": "4 Si at 2.357", "bader_charge_e": 0.01}, "neighbours_ang": "3 Si at 1.844", "move_off_the_site_ang": 0.57, "bader_charge_e": -2.26, "moment_muB": 0.07, "segregation_on_the_coarser_mesh_eV": 0.027}}, {"height_ang": -5.12, "segregation_energy_eV": {"r2SCAN": 0.007}, "r2SCAN": {"without_the_guest": {"stacking": "cubic", "neighbours_ang": "4 Si at 2.357", "bader_charge_e": 0.0}, "neighbours_ang": "3 Si at 1.844", "move_off_the_site_ang": 0.58, "bader_charge_e": -2.26, "moment_muB": 0.07, "segregation_on_the_coarser_mesh_eV": 0.007}}, {"height_ang": -7.47, "segregation_energy_eV": {"r2SCAN": 0.003}, "r2SCAN": {"without_the_guest": {"stacking": "cubic", "neighbours_ang": "4 Si at 2.357", "bader_charge_e": 0.0}, "neighbours_ang": "3 Si at 1.844", "move_off_the_site_ang": 0.58, "bader_charge_e": -2.26, "moment_muB": 0.06, "segregation_on_the_coarser_mesh_eV": 0.003}}, {"height_ang": 8.26, "role": "the reference", "stands_at_eV": 0.0, "r2SCAN": {"without_the_guest": {"stacking": "cubic", "neighbours_ang": "4 Si at 2.357", "bader_charge_e": 0.0}, "neighbours_ang": "3 Si at 1.844", "move_off_the_site_ang": 0.57, "bader_charge_e": -2.26, "moment_muB": 0.06}}], "relaxation_volume_at_the_reference_from_the_cell's_pressure_r2SCAN_ang3": -18.5, "clean_fault_r2SCAN": {"energy_mJ_per_m2": 18.7, "expansion_along_the_normal_ang": 0.017, "volume_for_each_site_ang3": 20.19}, "perfect_crystal_r2SCAN": {"space_group": "Fd-3m (227)", "unstrained_cell_to_which_the_indices_refer": {"a_ang": 5.444, "b_ang": 5.444, "c_ang": 5.444, "alpha": 90.0, "beta": 90.0, "gamma": 90.0}, "bulk_modulus_at_fixed_shape_and_sites_GPa": 97, "unstrained_gap_eV": 0.77}, "structures_r2SCAN": {"about": "The atoms are those nearest the guest, in Å from it, with z along the fault's normal.", "cell_ang": [[11.55, -6.668, 0.0], [0.0, 13.336, 0.0], [0.0, 0.0, 37.755]], "at_a_height_of_-1.19_ang": ["N 0.000 0.000 0.000", "Si 0.350 0.202 1.792", "Si 0.377 -1.616 -0.799", "Si -1.211 1.135 -0.799", "Si 2.612 1.508 -1.055", "Si -1.426 -3.022 -0.194", "Si -3.331 0.276 -0.194", "Si 0.471 -1.924 2.877", "Si -1.430 1.370 2.877", "Si 0.516 -1.810 -3.211", "Si -1.310 1.352 -3.211", "Si 2.365 -2.884 -0.188", "Si -1.315 3.490 -0.188", "Si 2.315 1.336 2.747", "Si -3.356 -1.938 -0.988", "Si -1.454 -3.072 2.171", "Si -3.387 0.277 2.171"], "at_the_reference": ["N 0.000 0.000 0.000", "Si 0.322 0.186 1.804", "Si 0.342 -1.637 -0.781", "Si -1.246 1.114 -0.781", "Si 2.557 1.476 -1.038", "Si -1.464 -3.040 -0.171", "Si -3.365 0.252 -0.171", "Si -1.487 -0.859 2.917", "Si 2.294 -0.816 2.800", "Si 0.440 2.395 2.800", "Si 0.473 -1.836 -3.194", "Si -1.354 1.327 -3.194", "Si 2.317 -2.922 -0.175", "Si -1.371 3.468 -0.175", "Si -3.397 -1.961 -0.961", "Si -1.499 -3.088 2.176", "Si -3.424 0.246 2.176"]}, "notes_on_the_results": {"doubts": ["Every method takes the structures that r²SCAN prefers. At one or more sites, PBEsol prefers another form or spin, so from its own lowest structures its energies would differ."]}, "run_times": ["r²SCAN relaxation of the perfect crystal, in the DFT code (2 atoms): 6 s on 8 vCPUs (AMD EPYC).", "r²SCAN relaxation of a fault, with single points of it and of the perfect crystal, in the DFT code (24 atoms): 32 s on 16 vCPUs (AMD EPYC).", "a search of a guest's sites and forms on the learned potential PET-MAD (288 atoms): 137 s on 16 vCPUs (AMD EPYC).", "r²SCAN runs of the wide cell without a guest, in the DFT code, 2 runs (288 atoms): 130 to 368 s each on 16 vCPUs (AMD EPYC 9755).", "r²SCAN relaxation and single point of a guest at one site, in the DFT code, 31 runs (288 atoms): 155 to 232 s each on one H100.", "r²SCAN relaxation and single point of a guest at one site, in the DFT code, in which at least one calculation stopped for want of memory, 10 runs (288 atoms): 3,085 to 5,295 s each on 32 vCPUs (AMD EPYC, Intel Xeon).", "r²SCAN relaxation and single point of a guest at one site, in the DFT code (288 atoms): 3,105 s on 32 vCPUs (AMD EPYC 9755).", "HSE06 single points on r²SCAN's structures, in the DFT code (288 atoms): 137 s on one H100.", "PBEsol search for the perfect crystal's volume, in the DFT code (2 atoms): 4 s on 8 vCPUs (AMD EPYC).", "PBEsol single points on r²SCAN's structures, in the DFT code, 3 runs (288 atoms): 33 to 43 s each on one H100."]}